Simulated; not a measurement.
{"formula": "SrGe2S5", "space_group": "Fd-3m", "property": "phonon spectrum", "method": {"name": "harmonic phonons by finite displacements in r²SCAN+rVV10", "program": "Our DFT code for the forces and phonopy 4.13 for the interpolation, with our own scripts for the force constants and sums", "known_error": "In our tests of r²SCAN, 11 of 136 crystals with a measured structure had an imaginary mode, and in 7 crystals whose lowest mode was at 20i to 73i cm⁻¹, VASP's lay within 9 cm⁻¹ of it."}, "notes": ["The force constants are from frozen waves at 2 distinct wavevectors, on a superlattice that is at least 14 Å across.", "The LO–TO splitting is from Born charges and ε∞ found by perturbation theory in our DFT code with r²SCAN.", "The zone's boundary is listed only where a wave doubles the cell.", "The dispersion's lines are in the reciprocal axes of the conventional cell, and run from Γ up to the wave that doubles the primitive cell. A point with * is interpolated, which is least sure for the lowest branches, and can make a real mode imaginary. At ζ = 0 the longitudinal modes have their shift for that direction. Only the lowest and the highest modes are listed, and … stands for the rest.", "A negative frequency is an imaginary one.", "The remaining notes are on the crystal's structure and ground state.", "The gap in r²SCAN+rVV10 is typically 20 to 30% too narrow, by our tests."], "caution": "Some of these results are doubtful; see the notes after them.", "values": {"has_imaginary_modes": true, "most_imaginary_frequency_cm-1": -25, "most_imaginary_at": "Γ", "highest_frequency_cm-1": 479, "optical_frequencies_at_gamma_cm-1": [-25, -25, -25, 51, 51, 57, 57, 57, 61, 61, 61, 62, 62, 62, 76, 76, 76, 80, 80, 80, 90, 90, 90, 105, 105, 107, 107, 107, 109, 109, 117, 141, 141, 141, 141, 141, 141, 156, 156, 156, 159, 159, 159, 168, 168, 175, 175, 177, 177, 177, 179, 179, 179, 187, 187, 187, 192, 192, 192, 208, 223, 352, 352, 352, 352, 352, 359, 359, 359, 372, 372, 372, 376, 376, 376, 386, 386, 397, 397, 397, 401, 401, 404, 404, 404, 447, 447, 447, 450, 450, 450, 475, 479], "frequencies_at_zone_boundary_cm-1": {"X": [31, 31, 33, 33, 38, 38, 53, 53, 59, 59, 61, 61, 68, 68, 74, 74, 74, 74, 76, 76, 79, 79, 94, 94, 102, 102, 102, 102, 106, 106, 107, 107, 107, 107, 136, 136, 143, 143, 149, 149, 150, 150, 156, 156, 157, 157, 174, 174, 175, 175, 176, 176, 176, 176, 180, 180, 185, 185, 190, 190, 192, 192, 204, 204, 351, 351, 354, 354, 355, 355, 356, 356, 371, 371, 374, 374, 377, 377, 390, 390, 392, 392, 393, 393, 405, 405, 414, 414, 450, 450, 450, 450, 461, 461, 474, 474]}, "dispersion_cm-1": {"(ζ, 0, 0)": {"ζ = 0": [-25, -25, -25, 0, 0, 0, 51, 51, 57, 57, 57, 61, 61, 62, 62, 62, 74, 76, 76, 76, 80, 80, 90, 90, 90, 91, 105, 105, 107, 107, 107, 109, 109, 117, "…", 447, 447, 450, 450, 450, 459, 475, 479], "ζ = 1/2*": [-5, -5, 12, 24, 24, 47, 47, 50, 54, 54, 60, 60, 64, 64, 64, 70, 73, 76, 76, 77, 81, 81, "…", 450, 450, 454, 461, 475, 478], "ζ = 1": [31, 31, 33, 33, 38, 38, 53, 53, 59, 59, 61, 61, 68, 68, 74, 74, 74, 74, 76, 76, 79, 79, 94, 94, 102, 102, 103, 103, 106, 106, "…", 414, 414, 450, 450, 450, 450, 461, 461, 474, 474]}, "(ζ, ζ, 0)": {"ζ = 0": [-25, -25, -25, 0, 0, 0, 51, 51, 57, 57, 57, 61, 61, 62, 62, 62, 74, 76, 76, 76, 80, 80, 90, 90, 90, 91, 105, 105, 107, 107, 107, 109, 109, 117, "…", 447, 447, 450, 450, 450, 459, 475, 479], "ζ = 1/2*": [-11, 22, 32, 35, 37, 45, 49, 52, 54, 54, 55, 56, 62, 63, 68, "…", 450, 456, 462, 474, 477], "ζ = 1": [31, 31, 33, 33, 38, 38, 53, 53, 59, 59, 61, 61, 68, 68, 74, 74, 74, 74, 76, 76, 79, 79, 94, 94, 102, 102, 103, 103, 106, 106, "…", 414, 414, 450, 450, 450, 450, 461, 461, 474, 474]}, "(ζ, ζ, ζ)": {"ζ = 0": [-25, -25, -25, 0, 0, 0, 51, 51, 57, 57, 57, 61, 61, 62, 62, 62, 74, 76, 76, 76, 80, 80, 90, 90, 90, 91, 105, 105, 107, 107, 107, 109, 109, 117, "…", 447, 447, 450, 450, 450, 459, 475, 479], "ζ = 1/4*": [-25, 12, 12, 21, 21, 40, 48, 48, 54, 54, 57, 59, 59, 63, 65, 65, 76, 77, 78, 78, 82, 82, 91, "…", 450, 450, 453, 461, 475, 478], "ζ = 1/2*": [-24, 33, 33, 36, 36, 43, 43, 51, 51, 55, 55, 57, 57, 66, 66, 69, 76, 79, 79, 84, 84, 84, 85, "…", 450, 450, 456, 462, 475, 477]}}, "density_of_states": {"bin_width_cm-1": 25, "percent_of_modes": [1, 5, 10, 8, 9, 6, 10, 13, 2, 0, 0, 0, 0, 0, 12, 9, 4, 3, 4, 1], "percent_imaginary": 0.7}, "mean_frequency_cm-1": null, "zero_point_energy_meV_per_atom": null, "vibrational_entropy_J_per_K_mol_atoms": null, "isochoric_heat_capacity_J_per_K_mol_atoms": null}, "structure": {"origin_choice": 2, "cell": {"a": 14.666}, "sites": [["Sr", "16c", 0, 0, 0], ["Ge", "32e", 0.2903, 0.2903, 0.2903], ["S", "32e", 0.2059, 0.2059, 0.2059], ["S", "48f", 0.4472, 0.125, 0.125]], "relaxed_in": "r²SCAN+rVV10", "starting_structure": "a guess, made by putting other elements into another crystal's structure, and relaxing or resizing it with learned potentials"}, "ground_state": {"method": "r²SCAN+rVV10", "program": "our DFT code", "energy_above_hull_meV_per_atom": 3, "magnetic_order": "none"}, "notes_on_the_results": {"notes": ["There are imaginary modes at 1 of the 2 wavevectors that were calculated. The lowest calculated mode is 25i cm⁻¹ at Γ. It has 55% of its kinetic energy on Sr, 29% on S and 16% on Ge. Sr moves furthest. So the crystal would distort at 0 K, unless zero-point motion prevents it. Heat can make such a structure stable, which harmonic phonons can't show.", "The optical frequencies at Γ are without the shift of the longitudinal modes, which takes none above the highest.", "The sums over the modes don't count as values, since they need every mode to be real. With every imaginary mode, which is 0.7% of all, taken as a real one of the same size, the sums over the zone give a mean frequency of 212 cm⁻¹, a zero-point energy of 39.4 meV per atom, and at 298 K an entropy of 32.7 and a heat capacity of 22.3 J/(K·mol of atoms). The lowest gap in the spectrum runs from 117 to 136 cm⁻¹."]}, "run_times": {"this_property": ["Our DFT code, r²SCAN+rVV10 single point (32 atoms, 32 k-points): 25 s on 4 vCPUs (AMD EPYC).", "Our DFT code, r²SCAN+rVV10 single point, 16 runs: from 19 s (32 atoms, 32 k-points) to 48 s (64 atoms, 16 k-points) on 16 vCPUs (AMD EPYC), summing to 8.5 min.", "Our DFT code, r²SCAN DFPT permittivity and Born charges with their ground state (32 atoms, 3×3×3 k-mesh, further k-points of its own for the field's response): 32 s on 16 vCPUs (AMD EPYC).", "phonopy, phonon spectrum and thermal properties from given force constants (32 atoms): 4 s on 4 vCPUs (AMD EPYC).", "phonopy, phonon density of states from given force constants (32 atoms): 2 s on 4 vCPUs (AMD EPYC).", "phonopy, phonon dispersion from given force constants (32 atoms): 2 s on 4 vCPUs (AMD EPYC).", "Together these used 2.4 vCPU-hours."]}}